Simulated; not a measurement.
{"material": "Al3Zr", "structure_type": "L12", "space_group": "Pm-3m (221)", "method": "Plane-wave PAW DFT, on a perfect, fully ordered crystal. r²SCAN, PBEsol and RPBE each relaxed it at 0 K within its space group, and searched its primitive cell for a lower electronic or magnetic state. Each keeps its own lattice. The main method is r²SCAN, whose lattice and moments any further method takes, with no such search. Spin–orbit coupling is left out unless it's named. The values are thermal means at 295 K over the interpolated bands' Fermi surface, of both spins. ρλ is the resistivity times the mean free path if every state has the same path, and at equal specularity and reflection a lower one usually means that walls and grain boundaries cost less. Its mean is that of the mean conductivity. The ballistic conductance is per area of the named plane. Sheets are counted in the double-zone scheme where the space group sticks bands together. These values have no lab check of their own.", "conventional_cell_by_method": {"r²SCAN": {"a_A": 4.0863}, "PBEsol": {"a_A": 4.0716}, "RPBE": {"a_A": 4.1318}}, "primitive_cell_in_r²SCAN": {"vectors_A": [[4.0863, 0.0, 0.0], [0.0, 4.0863, 0.0], [0.0, 0.0, 4.0863]], "fractional_sites": [["Zr", 0.0, 0.0, 0.0], ["Al", 0.0, 0.5, 0.5], ["Al", 0.5, 0.0, 0.5], ["Al", 0.5, 0.5, 0.0]]}, "by_method": {"r²SCAN": {"rho_lambda_1e-16_ohm_m2": 9.72, "ballistic_conductance_1e15_S_m2": {"(001)": 0.772, "(110)": 0.769, "(111)": 0.762, "mean over all planes": 0.772}, "area_of_both_spins_per_A2": 31.5, "mean_speed_1e5_m_s": 9.21, "states_per_eV_and_atom": 0.402}, "PBEsol": {"rho_lambda_1e-16_ohm_m2": 9.48, "ballistic_conductance_1e15_S_m2": {"(001)": 0.791, "(110)": 0.788, "(111)": 0.782, "mean over all planes": 0.791}, "area_of_both_spins_per_A2": 32.2, "mean_speed_1e5_m_s": 8.76, "states_per_eV_and_atom": 0.424}, "RPBE": {"rho_lambda_1e-16_ohm_m2": 9.71, "ballistic_conductance_1e15_S_m2": {"(001)": 0.772, "(110)": 0.77, "(111)": 0.763, "mean over all planes": 0.772}, "area_of_both_spins_per_A2": 31.5, "mean_speed_1e5_m_s": 8.62, "states_per_eV_and_atom": 0.441}, "r²SCAN with spin–orbit coupling": {"rho_lambda_1e-16_ohm_m2": 9.73, "ballistic_conductance_1e15_S_m2": {"(001)": 0.771, "(110)": 0.768, "(111)": 0.761, "mean over all planes": 0.77}, "area_of_both_spins_per_A2": 31.4, "mean_speed_1e5_m_s": 9.2, "states_per_eV_and_atom": 0.402}, "LAK": {"rho_lambda_1e-16_ohm_m2": 9.78, "ballistic_conductance_1e15_S_m2": {"(001)": 0.768, "(110)": 0.765, "(111)": 0.756, "mean over all planes": 0.767}, "area_of_both_spins_per_A2": 31.3, "mean_speed_1e5_m_s": 9.38, "states_per_eV_and_atom": 0.397}, "TASK": {"rho_lambda_1e-16_ohm_m2": 10.2, "ballistic_conductance_1e15_S_m2": {"(001)": 0.74, "(110)": 0.735, "(111)": 0.728, "mean over all planes": 0.738}, "area_of_both_spins_per_A2": 30.1, "mean_speed_1e5_m_s": 9.84, "states_per_eV_and_atom": 0.374}, "HSE06": {"rho_lambda_1e-16_ohm_m2": 9.81, "ballistic_conductance_1e15_S_m2": {"(001)": 0.764, "(110)": 0.763, "(111)": 0.755, "mean over all planes": 0.765}, "area_of_both_spins_per_A2": 31.2, "mean_speed_1e5_m_s": 10.1, "states_per_eV_and_atom": 0.365}}, "mean_rho_lambda": {"range_across_methods_as_percent_of_their_mean": 7.0, "over_copper's_in_the_same_functional": {"r²SCAN": 1.48, "PBEsol": 1.45, "RPBE": 1.4, "r²SCAN with spin–orbit coupling": 1.48, "LAK": 1.48, "TASK": 1.55, "HSE06": 1.49}}, "sheets_in_r²SCAN_at_0_K_with_at_least_1_percent_of_the_area": [{"copies": 1, "form": "closed, around electrons", "percent_of_the_area": 49.0, "mean_speed_1e5_m_s": 7.28}, {"copies": 1, "form": "closed, around electrons", "percent_of_the_area": 34.0, "mean_speed_1e5_m_s": 12.8}, {"copies": 3, "form": "closed, around holes", "percent_of_the_area": 7.0, "mean_speed_1e5_m_s": 9.35}, {"copies": 12, "form": "closed, around electrons", "percent_of_the_area": 10.0, "mean_speed_1e5_m_s": 6.26}], "percent_of_the_projected_states_within_0.1_eV_of_the_Fermi_level_in_r²SCAN": {"Zr s": 3, "Zr p": 1, "Zr d": 48, "Al s": 10, "Al p": 33, "Al d": 5}, "run_times": ["r²SCAN relaxation of the crystal, with a search for lower electronic states, in the DFT code (4 atoms): 18 s on 16 vCPUs (AMD EPYC).", "PBEsol relaxation of the crystal, with a search for lower electronic states, in the DFT code (4 atoms): 14 s on 32 vCPUs (AMD EPYC).", "RPBE relaxation of the crystal, with a search for lower electronic states, in the DFT code (4 atoms): 15 s on 32 vCPUs (AMD EPYC).", "r²SCAN Fermi surface, in the DFT code (4 atoms): 9 s on 16 vCPUs (AMD EPYC).", "PBEsol Fermi surface, in the DFT code (4 atoms): 6 s on 16 vCPUs (AMD EPYC).", "RPBE Fermi surface, in the DFT code (4 atoms): 7 s on 16 vCPUs (AMD EPYC).", "r²SCAN with spin–orbit coupling Fermi surface, in the DFT code (4 atoms): 10 s on 16 vCPUs (AMD EPYC).", "LAK Fermi surface, in the DFT code (4 atoms): 9 s on 16 vCPUs (AMD EPYC).", "TASK Fermi surface, in the DFT code (4 atoms): 7 s on 16 vCPUs (AMD EPYC).", "HSE06 Fermi surface, in the DFT code (4 atoms): 13 s on 16 vCPUs (AMD EPYC)."]}